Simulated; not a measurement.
{"formula": "Rh4Pt2In2B", "space_group": "I4/mmm", "property": "Bader charges", "method": {"name": "r²SCAN, with Bader's analysis of the density", "program": "our DFT code", "known_error": "In our tests on over 100 crystals, our DFT code's and VASP's mean charges of an element differed by 0.01 e in the median, and by about 0.3 e at most, in perchlorates, where our DFT code's match a calculation with all the electrons."}, "notes": ["A Bader charge is not an oxidation state: in a salt it's usually smaller, and in an alloy it also counts how the atoms share the space.", "Our own script averages the atoms' charges, and gives any maximum of the density on a bond between two like atoms of a non-metal or metalloid to those atoms.", "Electrons between the atoms, as in an electride, count as an atom's unless the density has a maximum there.", "The values leave out spin–orbit coupling."], "values": {"mean_charges_e": {"Rh": -0.24, "Pt": -0.63, "In": 0.95, "B": 0.31}, "mean_basin_volumes_Å3": {"Rh": 15.6, "Pt": 18.0, "In": 14.0, "B": 5.4}}, "structure": {"cell": {"a": 5.749, "c": 7.972}, "sites": [["Rh", "8h", 0.2545, 0.2545, 0], ["Pt", "4e", 0, 0, 0.261], ["In", "4d", 0, 0.5, 0.25], ["B", "2a", 0, 0, 0]], "relaxed_in": "r²SCAN", "starting_structure": "a guess, made by putting other elements into another crystal's structure, and relaxing or resizing it with learned potentials"}, "ground_state": {"method": "r²SCAN", "program": "our DFT code", "energy_above_hull_meV_per_atom": 0, "magnetic_order": "none"}, "run_times": {"this_property": ["Our DFT code, r²SCAN single point with Bader charges (9 atoms, 9×9×9 k-mesh): 27 s on 4 vCPUs (AMD EPYC)."]}}